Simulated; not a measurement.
{"series": "Thermal ALD from Mo(C6H6)2 and SiH2I2", "what_changes": "the film or its face", "about": "These values are gathered from the members' own records, and the series may have further members that aren't given here. A pair of members is compared in the methods that have both. The methods disagree on it if two put it in opposite orders, each by more than any stated margin, and it's otherwise too close to tell if one is within that margin. Signs are counted likewise. A percentage is null where the mean size is within the margin. Agreement between methods doesn't show that they're right.", "quantities": [{"quantity": "the lowest temperature at which one dose of the precursor by itself leaves a C atom a nm² in broken ligands, in K", "methods_and_checks": ["Our own mean-field simulations of thermal ALD on one face of the film, every 25 °C from 50 to 650 °C, with rate constants from plane-wave DFT: rev-vdW-DF2's structures and vibrations, and each functional's single points. Doses are 10 Pa of the precursor for 2 s and 100 Pa of each co-reactant for 10 s. optB88-vdW is close kin to rev-vdW-DF2, and RPBE has no dispersion, which can give a molecule a false barrier to landing. The model has only the film's own surface and buries free carbon only where a quantity says so, so it can miss the decomposition that ends a real window. It assumes that by-products never return, so that an uphill cycle can run, that a dose of Si or B limits itself, and that just one layer of a compound film can react in a cycle, and mixes freely. It also assumes that H and a co-reactant's own species don't crowd the precursor's, though in DFT's layers they do. Many windows rest on that, so a note gives rev-vdW-DF2's value with shared crowding where it differs. Each cycle has its own list of steps, whose choice can change a carbon-bearing precursor's growth hundreds of times, and decide whether there is any. A full layer can jam, since a step's products need their whole size in it, which can give a false lack of growth. Growth can be very sensitive to those sizes: making one residue 7% smaller cut one cycle's a hundredfold, and giving fragments that differ only in H their own sizes, in place of one, moved some onsets by over 200 K, in several functionals alike. Growth counts as the film's where it's near its composition, the precursor doesn't go on depositing with its residues, and no one foreign solid stays favoured, with over one atom a nm² of its foreign elements on the face, through all the doses (in unlimited growth, the precursor's) of the last cycle, or of most of the last ones where they swing. One usually is after some dose, so a real film may be impure. Growth doesn't count as self-limited where a longer dose of the precursor, or of a co-reactant with Al or Zn, was found to raise the deposit steeply, to several layers. All four functionals put every checked deposition from a halide, a carbonyl or RuO4 too far uphill, by about half of its enthalpy's mean size, so a lack of growth, or etching, may be false even where they agree. This model missed our pass mark against published processes (70% of each outcome right, and temperatures within 50 K, better than guessing their median and 75% in order). So did an earlier version, whose cases guided its changes. It ran at its own doses, on flat faces, and is fitted to no case, but wasn't built blind to any. Growth counted, self-limited or not, at any temperature that the paper tried, unless one foreign solid stayed favoured. The figures are rev-vdW-DF2's. Its new cases are too few for a pass. Of 6 processes that grew the metal, it grew it in 3, but all of those are just old cases with one more dose. In 6 that grew an oxide or a nitride, it grew no metal, but nothing else either. For 7 precursors, its temperatures of decomposition were a mean 219 K from the published ones (42% of the absolute temperature; +162 K with its sign), or 120 K (23%; +40 K) if their carbon can become graphite, against 85 K for guessing their median. Many of the published ones are only upper bounds, and one is disputed. On the old cases, which are no test of the changes, it grew the metal in 19 of the 24 that did (RPBE in 4, and rev-vdW-DF2 in 2 if every adsorbate crowds every other), and wrongly in 3 of the 11 that didn't. It was off by 78 K (16%; +58 K) in 18 lowest reported temperatures of growth, against 47 K for guessing, and by 267 K (50%; +255 K) in 8 of decomposition, or 126 K (24%; +37 K) with graphite, against 86 K. Temperatures outside 50 to 650 °C count as those ends, and without graphite 9 of the 15 precursors didn't decompose below 650 °C. Most of the processes that grew the metal burn the ligands of Ru, Rh or Ir, and none confirms the model's growth from a chloride, or of a silicide or an aluminide. The model also missed our pass mark on published processes for Co, Cu, Ni, Pt, W and four nitrides, with no silicide or aluminide among them. They were listed beforehand, but the model was then changed after runs on closely related cycles, and a few weren't calculated. In rev-vdW-DF2 it grew the metal in 13 of 15 that did (7 if every adsorbate crowds every other, and 4 in RPBE), though two of those were only a Cu precursor's own decomposition. The count stayed at 13 until more of nitrogen's steps were added, which made it 14, but that came after these results had been seen, so the gain is no test. It grew the metal in just 2 of 12 more that had been set aside as poorer tests. It grew a conducting nitride in 2 of 10 that did, and only from 450 °C. Of 28 that gave an oxide, another nitride or nothing, it wrongly grew the conductor in 11 (4 with that crowding), and nothing in 14. With O₂ or O₃ as the only co-reactant, all 12 processes of Co, Cu, Ni and W really gave oxides, but it gave the metal in 7. It was off by a mean 122 K (23% of the absolute temperature; +89 K with its sign) in 11 lowest reported temperatures of growth, most of all on the nitrides, against 79 K for guessing their median. In 11 temperatures of decomposition, many only bounds and none on Cu or Ni, it was off by 264 K (51%; +264 K), or 135 K (26%; +84 K) with graphite, against 66 K. Those figures count as 650 °C the 2 that didn't grow below that, and the 7 that didn't decompose (1 with graphite)."], "members": [{"member": "Mo₃Si(110)", "note": "None up to 923 K in RPBE. Perhaps lower in rev-vdW-DF2, r²SCAN+rVV10 and optB88-vdW. The precursor's carbon has no sink in the model's main runs, so any that stays shuts the face, and limits the growth by assumption. A lack of deposition by the precursor alone, or a window's upper end, is therefore no sign that it's stable. In the other limit, if its carbon can also become graphite with no barrier, which may be too easy, the precursor alone first goes on depositing at 300 °C in rev-vdW-DF2. Only bare C atoms and chains become graphite, so any other fragments can jam the face, and delay that by over 100 K.", "rev-vdW-DF2": 323.0, "r²SCAN+rVV10": 323.0, "optB88-vdW": 323.0}, {"member": "Mo₅Si₃(110)", "note": "None up to 923 K in RPBE. Perhaps lower in rev-vdW-DF2, r²SCAN+rVV10 and optB88-vdW. The precursor's carbon has no sink in the model's main runs, so any that stays shuts the face, and limits the growth by assumption. A lack of deposition by the precursor alone, or a window's upper end, is therefore no sign that it's stable. In the other limit, if its carbon can also become graphite with no barrier, which may be too easy, the precursor alone first goes on depositing at 500 °C in rev-vdW-DF2. Only bare C atoms and chains become graphite, so any other fragments can jam the face, and delay that by over 100 K.", "rev-vdW-DF2": 323.0, "r²SCAN+rVV10": 323.0, "optB88-vdW": 323.0}, {"member": "hexagonal MoSi₂(10-11)", "note": "None up to 923 K in RPBE. The precursor's carbon has no sink in the model's main runs, so any that stays shuts the face, and limits the growth by assumption. A lack of deposition by the precursor alone, or a window's upper end, is therefore no sign that it's stable. In the other limit, if its carbon can also become graphite with no barrier, which may be too easy, the precursor alone first goes on depositing at 525 °C in rev-vdW-DF2. Only bare C atoms and chains become graphite, so any other fragments can jam the face, and delay that by over 100 K.", "rev-vdW-DF2": 373.0, "r²SCAN+rVV10": 423.0, "optB88-vdW": 598.0}, {"member": "tetragonal MoSi₂(110)", "note": "None up to 923 K in RPBE. Perhaps lower in rev-vdW-DF2, r²SCAN+rVV10 and optB88-vdW. The precursor's carbon has no sink in the model's main runs, so any that stays shuts the face, and limits the growth by assumption. A lack of deposition by the precursor alone, or a window's upper end, is therefore no sign that it's stable. In the other limit, if its carbon can also become graphite with no barrier, which may be too easy, the precursor alone first goes on depositing at 475 °C in rev-vdW-DF2. Only bare C atoms and chains become graphite, so any other fragments can jam the face, and delay that by over 100 K.", "rev-vdW-DF2": 323.0, "r²SCAN+rVV10": 323.0, "optB88-vdW": 323.0}, {"member": "tetragonal MoSi₂(112)", "note": "None up to 923 K in RPBE. Perhaps lower in rev-vdW-DF2, r²SCAN+rVV10 and optB88-vdW. Any metal from the precursor by itself grows at this compound face's rates, though it would soon cover the face, so such growth may be false. The precursor's carbon has no sink in the model's main runs, so any that stays shuts the face, and limits the growth by assumption. A lack of deposition by the precursor alone, or a window's upper end, is therefore no sign that it's stable. In the other limit, if its carbon can also become graphite with no barrier, which may be too easy, the precursor alone still stops up to 650 °C in rev-vdW-DF2. Other residues, or fragments that don't reach bare C, can still shut the face, so that is no sign of stability either.", "rev-vdW-DF2": 323.0, "r²SCAN+rVV10": 323.0, "optB88-vdW": 323.0}], "agreement": {"margin": 25.0, "all methods": {"on_each_member's_sign": {"agree": 5, "disagree": 0}, "on_each_pair's_order": {"agree": 4, "disagree": 0, "too_close_to_tell": 6}}, "r²SCAN+rVV10 against rev-vdW-DF2": {"on_each_member's_sign": {"agree": 5, "disagree": 0}, "on_each_pair's_order": {"agree": 4, "disagree": 0, "too_close_to_tell": 6}, "mean_difference": 10.0, "mean_absolute_difference_as_percent_of_the_mean_size": 3.0, "mean_absolute_difference_in_changes_between_members_as_percent_of_their_mean_size": null}, "optB88-vdW against rev-vdW-DF2": {"on_each_member's_sign": {"agree": 5, "disagree": 0}, "on_each_pair's_order": {"agree": 4, "disagree": 0, "too_close_to_tell": 6}, "mean_difference": 45.0, "mean_absolute_difference_as_percent_of_the_mean_size": 13.5, "mean_absolute_difference_in_changes_between_members_as_percent_of_their_mean_size": null}}}, {"quantity": "the lowest temperature at which the precursor by itself goes on depositing if its carbon can also become graphite with no barrier, in K", "methods_and_checks": ["Our own mean-field simulations of thermal ALD on one face of the film, every 25 °C from 50 to 650 °C, with rate constants from plane-wave DFT: rev-vdW-DF2's structures and vibrations, and each functional's single points. Doses are 10 Pa of the precursor for 2 s and 100 Pa of each co-reactant for 10 s. optB88-vdW is close kin to rev-vdW-DF2, and RPBE has no dispersion, which can give a molecule a false barrier to landing. The model has only the film's own surface and buries free carbon only where a quantity says so, so it can miss the decomposition that ends a real window. It assumes that by-products never return, so that an uphill cycle can run, that a dose of Si or B limits itself, and that just one layer of a compound film can react in a cycle, and mixes freely. It also assumes that H and a co-reactant's own species don't crowd the precursor's, though in DFT's layers they do. Many windows rest on that, so a note gives rev-vdW-DF2's value with shared crowding where it differs. Each cycle has its own list of steps, whose choice can change a carbon-bearing precursor's growth hundreds of times, and decide whether there is any. A full layer can jam, since a step's products need their whole size in it, which can give a false lack of growth. Growth can be very sensitive to those sizes: making one residue 7% smaller cut one cycle's a hundredfold, and giving fragments that differ only in H their own sizes, in place of one, moved some onsets by over 200 K, in several functionals alike. Growth counts as the film's where it's near its composition, the precursor doesn't go on depositing with its residues, and no one foreign solid stays favoured, with over one atom a nm² of its foreign elements on the face, through all the doses (in unlimited growth, the precursor's) of the last cycle, or of most of the last ones where they swing. One usually is after some dose, so a real film may be impure. Growth doesn't count as self-limited where a longer dose of the precursor, or of a co-reactant with Al or Zn, was found to raise the deposit steeply, to several layers. All four functionals put every checked deposition from a halide, a carbonyl or RuO4 too far uphill, by about half of its enthalpy's mean size, so a lack of growth, or etching, may be false even where they agree. This model missed our pass mark against published processes (70% of each outcome right, and temperatures within 50 K, better than guessing their median and 75% in order). So did an earlier version, whose cases guided its changes. It ran at its own doses, on flat faces, and is fitted to no case, but wasn't built blind to any. Growth counted, self-limited or not, at any temperature that the paper tried, unless one foreign solid stayed favoured. The figures are rev-vdW-DF2's. Its new cases are too few for a pass. Of 6 processes that grew the metal, it grew it in 3, but all of those are just old cases with one more dose. In 6 that grew an oxide or a nitride, it grew no metal, but nothing else either. For 7 precursors, its temperatures of decomposition were a mean 219 K from the published ones (42% of the absolute temperature; +162 K with its sign), or 120 K (23%; +40 K) if their carbon can become graphite, against 85 K for guessing their median. Many of the published ones are only upper bounds, and one is disputed. On the old cases, which are no test of the changes, it grew the metal in 19 of the 24 that did (RPBE in 4, and rev-vdW-DF2 in 2 if every adsorbate crowds every other), and wrongly in 3 of the 11 that didn't. It was off by 78 K (16%; +58 K) in 18 lowest reported temperatures of growth, against 47 K for guessing, and by 267 K (50%; +255 K) in 8 of decomposition, or 126 K (24%; +37 K) with graphite, against 86 K. Temperatures outside 50 to 650 °C count as those ends, and without graphite 9 of the 15 precursors didn't decompose below 650 °C. Most of the processes that grew the metal burn the ligands of Ru, Rh or Ir, and none confirms the model's growth from a chloride, or of a silicide or an aluminide. The model also missed our pass mark on published processes for Co, Cu, Ni, Pt, W and four nitrides, with no silicide or aluminide among them. They were listed beforehand, but the model was then changed after runs on closely related cycles, and a few weren't calculated. In rev-vdW-DF2 it grew the metal in 13 of 15 that did (7 if every adsorbate crowds every other, and 4 in RPBE), though two of those were only a Cu precursor's own decomposition. The count stayed at 13 until more of nitrogen's steps were added, which made it 14, but that came after these results had been seen, so the gain is no test. It grew the metal in just 2 of 12 more that had been set aside as poorer tests. It grew a conducting nitride in 2 of 10 that did, and only from 450 °C. Of 28 that gave an oxide, another nitride or nothing, it wrongly grew the conductor in 11 (4 with that crowding), and nothing in 14. With O₂ or O₃ as the only co-reactant, all 12 processes of Co, Cu, Ni and W really gave oxides, but it gave the metal in 7. It was off by a mean 122 K (23% of the absolute temperature; +89 K with its sign) in 11 lowest reported temperatures of growth, most of all on the nitrides, against 79 K for guessing their median. In 11 temperatures of decomposition, many only bounds and none on Cu or Ni, it was off by 264 K (51%; +264 K), or 135 K (26%; +84 K) with graphite, against 66 K. Those figures count as 650 °C the 2 that didn't grow below that, and the 7 that didn't decompose (1 with graphite)."], "members": [{"member": "Mo₃Si(110)", "note": "No temperature can be given in RPBE. The precursor's carbon has no sink in the model's main runs, so any that stays shuts the face, and limits the growth by assumption. A lack of deposition by the precursor alone, or a window's upper end, is therefore no sign that it's stable. In the other limit, if its carbon can also become graphite with no barrier, which may be too easy, the precursor alone first goes on depositing at 300 °C in rev-vdW-DF2. Only bare C atoms and chains become graphite, so any other fragments can jam the face, and delay that by over 100 K.", "rev-vdW-DF2": 573.0, "r²SCAN+rVV10": 598.0, "optB88-vdW": 598.0}, {"member": "Mo₅Si₃(110)", "note": "No temperature can be given in RPBE. The precursor's carbon has no sink in the model's main runs, so any that stays shuts the face, and limits the growth by assumption. A lack of deposition by the precursor alone, or a window's upper end, is therefore no sign that it's stable. In the other limit, if its carbon can also become graphite with no barrier, which may be too easy, the precursor alone first goes on depositing at 500 °C in rev-vdW-DF2. Only bare C atoms and chains become graphite, so any other fragments can jam the face, and delay that by over 100 K.", "rev-vdW-DF2": 773.0, "r²SCAN+rVV10": 823.0, "optB88-vdW": 773.0}, {"member": "hexagonal MoSi₂(10-11)", "note": "No temperature can be given in RPBE. The precursor's carbon has no sink in the model's main runs, so any that stays shuts the face, and limits the growth by assumption. A lack of deposition by the precursor alone, or a window's upper end, is therefore no sign that it's stable. In the other limit, if its carbon can also become graphite with no barrier, which may be too easy, the precursor alone first goes on depositing at 525 °C in rev-vdW-DF2. Only bare C atoms and chains become graphite, so any other fragments can jam the face, and delay that by over 100 K.", "rev-vdW-DF2": 798.0, "r²SCAN+rVV10": 848.0, "optB88-vdW": 823.0}, {"member": "tetragonal MoSi₂(110)", "note": "No temperature can be given in RPBE. With shared crowding, 723 K. The precursor's carbon has no sink in the model's main runs, so any that stays shuts the face, and limits the growth by assumption. A lack of deposition by the precursor alone, or a window's upper end, is therefore no sign that it's stable. In the other limit, if its carbon can also become graphite with no barrier, which may be too easy, the precursor alone first goes on depositing at 475 °C in rev-vdW-DF2. Only bare C atoms and chains become graphite, so any other fragments can jam the face, and delay that by over 100 K.", "rev-vdW-DF2": 748.0, "r²SCAN+rVV10": 823.0, "optB88-vdW": 748.0}, {"member": "tetragonal MoSi₂(112)", "note": "No temperature can be given in rev-vdW-DF2, r²SCAN+rVV10 and RPBE. With shared crowding, 923 K. Any metal from the precursor by itself grows at this compound face's rates, though it would soon cover the face, so such growth may be false. The precursor's carbon has no sink in the model's main runs, so any that stays shuts the face, and limits the growth by assumption. A lack of deposition by the precursor alone, or a window's upper end, is therefore no sign that it's stable. In the other limit, if its carbon can also become graphite with no barrier, which may be too easy, the precursor alone still stops up to 650 °C in rev-vdW-DF2. Other residues, or fragments that don't reach bare C, can still shut the face, so that is no sign of stability either.", "optB88-vdW": 923.0}], "agreement": {"margin": 25.0, "all methods": {"on_each_member's_sign": {"agree": 4, "disagree": 0}, "on_each_pair's_order": {"agree": 3, "disagree": 0, "too_close_to_tell": 3}}, "rev-vdW-DF2 against optB88-vdW": {"on_each_member's_sign": {"agree": 4, "disagree": 0}, "on_each_pair's_order": {"agree": 4, "disagree": 0, "too_close_to_tell": 2}, "mean_difference": -12.5, "mean_absolute_difference_as_percent_of_the_mean_size": 1.7, "mean_absolute_difference_in_changes_between_members_as_percent_of_their_mean_size": 14.3}, "r²SCAN+rVV10 against optB88-vdW": {"on_each_member's_sign": {"agree": 4, "disagree": 0}, "on_each_pair's_order": {"agree": 3, "disagree": 0, "too_close_to_tell": 3}, "mean_difference": 37.5, "mean_absolute_difference_as_percent_of_the_mean_size": 5.1, "mean_absolute_difference_in_changes_between_members_as_percent_of_their_mean_size": 35.7}}}, {"quantity": "the width of the film's window of self-limited growth up to 400 °C, in K (25 for each temperature in it)", "methods_and_checks": ["Our own mean-field simulations of thermal ALD on one face of the film, every 25 °C from 50 to 650 °C, with rate constants from plane-wave DFT: rev-vdW-DF2's structures and vibrations, and each functional's single points. Doses are 10 Pa of the precursor for 2 s and 100 Pa of each co-reactant for 10 s. optB88-vdW is close kin to rev-vdW-DF2, and RPBE has no dispersion, which can give a molecule a false barrier to landing. The model has only the film's own surface and buries free carbon only where a quantity says so, so it can miss the decomposition that ends a real window. It assumes that by-products never return, so that an uphill cycle can run, that a dose of Si or B limits itself, and that just one layer of a compound film can react in a cycle, and mixes freely. It also assumes that H and a co-reactant's own species don't crowd the precursor's, though in DFT's layers they do. Many windows rest on that, so a note gives rev-vdW-DF2's value with shared crowding where it differs. Each cycle has its own list of steps, whose choice can change a carbon-bearing precursor's growth hundreds of times, and decide whether there is any. A full layer can jam, since a step's products need their whole size in it, which can give a false lack of growth. Growth can be very sensitive to those sizes: making one residue 7% smaller cut one cycle's a hundredfold, and giving fragments that differ only in H their own sizes, in place of one, moved some onsets by over 200 K, in several functionals alike. Growth counts as the film's where it's near its composition, the precursor doesn't go on depositing with its residues, and no one foreign solid stays favoured, with over one atom a nm² of its foreign elements on the face, through all the doses (in unlimited growth, the precursor's) of the last cycle, or of most of the last ones where they swing. One usually is after some dose, so a real film may be impure. Growth doesn't count as self-limited where a longer dose of the precursor, or of a co-reactant with Al or Zn, was found to raise the deposit steeply, to several layers. All four functionals put every checked deposition from a halide, a carbonyl or RuO4 too far uphill, by about half of its enthalpy's mean size, so a lack of growth, or etching, may be false even where they agree. This model missed our pass mark against published processes (70% of each outcome right, and temperatures within 50 K, better than guessing their median and 75% in order). So did an earlier version, whose cases guided its changes. It ran at its own doses, on flat faces, and is fitted to no case, but wasn't built blind to any. Growth counted, self-limited or not, at any temperature that the paper tried, unless one foreign solid stayed favoured. The figures are rev-vdW-DF2's. Its new cases are too few for a pass. Of 6 processes that grew the metal, it grew it in 3, but all of those are just old cases with one more dose. In 6 that grew an oxide or a nitride, it grew no metal, but nothing else either. For 7 precursors, its temperatures of decomposition were a mean 219 K from the published ones (42% of the absolute temperature; +162 K with its sign), or 120 K (23%; +40 K) if their carbon can become graphite, against 85 K for guessing their median. Many of the published ones are only upper bounds, and one is disputed. On the old cases, which are no test of the changes, it grew the metal in 19 of the 24 that did (RPBE in 4, and rev-vdW-DF2 in 2 if every adsorbate crowds every other), and wrongly in 3 of the 11 that didn't. It was off by 78 K (16%; +58 K) in 18 lowest reported temperatures of growth, against 47 K for guessing, and by 267 K (50%; +255 K) in 8 of decomposition, or 126 K (24%; +37 K) with graphite, against 86 K. Temperatures outside 50 to 650 °C count as those ends, and without graphite 9 of the 15 precursors didn't decompose below 650 °C. Most of the processes that grew the metal burn the ligands of Ru, Rh or Ir, and none confirms the model's growth from a chloride, or of a silicide or an aluminide. The model also missed our pass mark on published processes for Co, Cu, Ni, Pt, W and four nitrides, with no silicide or aluminide among them. They were listed beforehand, but the model was then changed after runs on closely related cycles, and a few weren't calculated. In rev-vdW-DF2 it grew the metal in 13 of 15 that did (7 if every adsorbate crowds every other, and 4 in RPBE), though two of those were only a Cu precursor's own decomposition. The count stayed at 13 until more of nitrogen's steps were added, which made it 14, but that came after these results had been seen, so the gain is no test. It grew the metal in just 2 of 12 more that had been set aside as poorer tests. It grew a conducting nitride in 2 of 10 that did, and only from 450 °C. Of 28 that gave an oxide, another nitride or nothing, it wrongly grew the conductor in 11 (4 with that crowding), and nothing in 14. With O₂ or O₃ as the only co-reactant, all 12 processes of Co, Cu, Ni and W really gave oxides, but it gave the metal in 7. It was off by a mean 122 K (23% of the absolute temperature; +89 K with its sign) in 11 lowest reported temperatures of growth, most of all on the nitrides, against 79 K for guessing their median. In 11 temperatures of decomposition, many only bounds and none on Cu or Ni, it was off by 264 K (51%; +264 K), or 135 K (26%; +84 K) with graphite, against 66 K. Those figures count as 650 °C the 2 that didn't grow below that, and the 7 that didn't decompose (1 with graphite)."], "members": [{"member": "Mo₃Si(110)", "note": "The precursor's carbon has no sink in the model's main runs, so any that stays shuts the face, and limits the growth by assumption. A lack of deposition by the precursor alone, or a window's upper end, is therefore no sign that it's stable. In the other limit, if its carbon can also become graphite with no barrier, which may be too easy, the precursor alone first goes on depositing at 300 °C in rev-vdW-DF2. Only bare C atoms and chains become graphite, so any other fragments can jam the face, and delay that by over 100 K. ", "rev-vdW-DF2": 0.0, "r²SCAN+rVV10": 0.0, "optB88-vdW": 0.0, "RPBE": 0.0}, {"member": "Mo₅Si₃(110)", "note": "The precursor's carbon has no sink in the model's main runs, so any that stays shuts the face, and limits the growth by assumption. A lack of deposition by the precursor alone, or a window's upper end, is therefore no sign that it's stable. In the other limit, if its carbon can also become graphite with no barrier, which may be too easy, the precursor alone first goes on depositing at 500 °C in rev-vdW-DF2. Only bare C atoms and chains become graphite, so any other fragments can jam the face, and delay that by over 100 K. ", "rev-vdW-DF2": 0.0, "r²SCAN+rVV10": 0.0, "optB88-vdW": 0.0, "RPBE": 0.0}, {"member": "hexagonal MoSi₂(10-11)", "note": "The precursor's carbon has no sink in the model's main runs, so any that stays shuts the face, and limits the growth by assumption. A lack of deposition by the precursor alone, or a window's upper end, is therefore no sign that it's stable. In the other limit, if its carbon can also become graphite with no barrier, which may be too easy, the precursor alone first goes on depositing at 525 °C in rev-vdW-DF2. Only bare C atoms and chains become graphite, so any other fragments can jam the face, and delay that by over 100 K. Near or below the simulated amounts of I*, DFT's layers rebuild the face or react, so their saturation is unsure, and a real face may go on reacting.", "rev-vdW-DF2": 0.0, "r²SCAN+rVV10": 0.0, "optB88-vdW": 0.0, "RPBE": 0.0}, {"member": "tetragonal MoSi₂(110)", "note": "The precursor's carbon has no sink in the model's main runs, so any that stays shuts the face, and limits the growth by assumption. A lack of deposition by the precursor alone, or a window's upper end, is therefore no sign that it's stable. In the other limit, if its carbon can also become graphite with no barrier, which may be too easy, the precursor alone first goes on depositing at 475 °C in rev-vdW-DF2. Only bare C atoms and chains become graphite, so any other fragments can jam the face, and delay that by over 100 K.", "rev-vdW-DF2": 0.0, "r²SCAN+rVV10": 0.0, "optB88-vdW": 0.0, "RPBE": 0.0}, {"member": "tetragonal MoSi₂(112)", "note": "With shared crowding, 0 K. At 400 °C rev-vdW-DF2 favours solid C after Mo(C6H6)2, by 0.57 eV an atom. The model keeps such atoms on top, for another dose to remove, so a real film may be less pure, or that solid. Any metal from the precursor by itself grows at this compound face's rates, though it would soon cover the face, so such growth may be false. The precursor's carbon has no sink in the model's main runs, so any that stays shuts the face, and limits the growth by assumption. A lack of deposition by the precursor alone, or a window's upper end, is therefore no sign that it's stable. In the other limit, if its carbon can also become graphite with no barrier, which may be too easy, the precursor alone still stops up to 650 °C in rev-vdW-DF2. Other residues, or fragments that don't reach bare C, can still shut the face, so that is no sign of stability either. Near or below the simulated amounts of Si*, DFT's layers rebuild the face or react, so their saturation is unsure, and a real face may go on reacting.", "rev-vdW-DF2": 50.0, "r²SCAN+rVV10": 0.0, "optB88-vdW": 50.0, "RPBE": 0.0}], "agreement": {"margin": 25.0, "all methods but RPBE": {"on_each_member's_sign": {"agree": 0, "disagree": 0, "too_close_to_tell": 5}, "on_each_pair's_order": {"agree": 0, "disagree": 0, "too_close_to_tell": 10}}, "all methods": {"on_each_member's_sign": {"agree": 0, "disagree": 0, "too_close_to_tell": 5}, "on_each_pair's_order": {"agree": 0, "disagree": 0, "too_close_to_tell": 10}}, "r²SCAN+rVV10 against rev-vdW-DF2": {"on_each_member's_sign": {"agree": 0, "disagree": 0, "too_close_to_tell": 5}, "on_each_pair's_order": {"agree": 0, "disagree": 0, "too_close_to_tell": 10}, "mean_difference": -10.0, "mean_absolute_difference_as_percent_of_the_mean_size": null, "mean_absolute_difference_in_changes_between_members_as_percent_of_their_mean_size": null}, "optB88-vdW against rev-vdW-DF2": {"on_each_member's_sign": {"agree": 1, "disagree": 0, "too_close_to_tell": 4}, "on_each_pair's_order": {"agree": 4, "disagree": 0, "too_close_to_tell": 6}, "mean_difference": 0.0, "mean_absolute_difference_as_percent_of_the_mean_size": null, "mean_absolute_difference_in_changes_between_members_as_percent_of_their_mean_size": null}, "RPBE against rev-vdW-DF2": {"on_each_member's_sign": {"agree": 0, "disagree": 0, "too_close_to_tell": 5}, "on_each_pair's_order": {"agree": 0, "disagree": 0, "too_close_to_tell": 10}, "mean_difference": -10.0, "mean_absolute_difference_as_percent_of_the_mean_size": null, "mean_absolute_difference_in_changes_between_members_as_percent_of_their_mean_size": null}}}]}